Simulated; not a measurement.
{"property": "binding of a point defect to a dislocation", "host": "Pt", "host_structure": "fcc", "dislocation": "1/2⟨110⟩ edge dislocation", "burgers_vector": "1/2⟨110⟩, 2.77 Å long", "line": "⟨112⟩", "glide_plane": "{111}", "defect": "Ti in place of Pt", "series": ["Substitutes for Pt, and its vacancy, at the 1/2⟨110⟩ edge dislocation in Pt, by defect", "Ti in place of Pt at the dislocations of Pt, by dislocation", "Substitutional Ti at the 1/2⟨110⟩ edge dislocation in fcc elements, by host"], "definition": "The defect's energy in the perfect crystal less that at its best place found at the core, each over the same cell without it, so that a positive value means attraction. The defect is defined by the atoms added and removed, and may take any shape.", "cell": "A periodic cell of 744 atoms, 9.6 Å long along the line, has two straight dislocations of opposite sign. Each lies 25 Å from the nearest other, and the cell was strained to cancel its mean normal stresses across the line, which leaves shear stresses of up to 0.5 GPa. Like dislocations repeat every 43 Å on a glide plane, which makes a split or spread core narrower than a lone one. One dislocation takes the defect.", "method": "Plane-wave PAW DFT in our DFT code, at 0 K, with no vibrations or spin–orbit coupling. Every run has a cutoff of 330 eV (the middle of its fade, and below the program's default for many elements), with our DFT code's larger frozen core for Pt, and Gaussian smearing of 0.25 eV. PBEsol relaxed the structures, at its own lattice. The values in r²SCAN and RPBE are single points on those, scaled to each one's own volume. Each supercell's energy follows our DFT code's search for lower electronic states, magnetic ones included. The reference is a perfect supercell of 288 atoms with the same length along the line. Forces are under 0.02 eV/Å, with the atoms over 11 Å across the line from the defect held, on a 1×1×2 k-mesh that is shifted by a quarter step. Half-shifted meshes of 2×2×7 and 3×3×7 in the two cells, run from the same moments with no new search, change PBEsol's binding by +0.01 eV, which is added to each method's value. They also decide between places within 0.08 eV.", "search": "At the core the learned potential PET-MAD made 47 relaxations, from unlike sites and from random leaps. DFT relaxed 6 structures: the lowest of those and some sites picked for their strain or bonding. The perfect crystal was searched likewise, with 1 in DFT.", "known_errors": "This kind of calculation narrowly missed its check against measurements. r²SCAN gave 9 of 13 bindings within a factor of 1.5 (median error 18%), while H in Al, N in Fe, O in Ta and Ag in Al were 36 to 70% too weak. Differences between like cases had 13 of 16 signs right, but a median error of 53%, where 50% was allowed. That covers only the hosts Al, Fe, Ni, Cu, Ag, Ta and W. In a test with embedded-atom potentials, this cell bound a vacancy 16% more strongly in Al and 26% more strongly in Cu than a cell over twice as wide. In 5 DFT repeats, a line at least half as long again changed the binding by 0.015 eV (3%) on average. In 11 random cases, a search twice as wide and from another seed changed none by over 0.03 eV (3%). On nine bindings in Al, Cu, Mo and W, eight of them in smaller cells, r²SCAN in VASP differed by 0.012 eV (2%) on average, and by at most 0.035 eV (9%). On 27 in Al, Nb and Ta it differed by 0.029 eV (4%) on average, and most for Fe, whose moments differed too: by 0.12 eV (14%) in Ta, and by 0.23 eV in Nb, where our DFT code found no binding. In 58 tests of r²SCAN, PBEsol and RPBE on small cells, these settings gave forces within 0.5% of those at 600 eV with the default cores.", "doubts": ["Some of these results are doubtful; see the notes after them."], "binding_energy_eV": {"PBEsol": -0.05, "r²SCAN": -0.08, "RPBE": -0.05}, "agreement": "All find repulsion. They span 0.03 eV, or 50% of their mean size.", "by_place": {"about": "PBEsol's binding at each unlike place that it relaxed, on the relaxations' mesh, plus the finer meshes' change of the best place's binding. So the other rows can be 0.1 eV off.", "columns": ["x from the core's middle (Å)", "y", "the clean site's volume (% over the crystal's)", "nearest atoms", "binding (eV)"], "rows": [[-0.5, 1.3, 8.3, "12 Pt at 2.61–3.00 Å", -0.05], [7.8, -12.2, -0.1, "12 Pt at 2.71–2.74 Å", -0.02, "between the dislocations"], [-0.5, 5.6, 3.2, "12 Pt at 2.69–2.86 Å", -0.05], [-0.5, -3.3, -0.8, "12 Pt at 2.65–2.81 Å", -0.08], [-3.1, -1.0, -1.6, "11 Pt at 2.57–2.78 Å", -0.36], [3.5, -1.0, -1.5, "11 Pt at 2.58–2.76 Å", -0.38]]}, "structures_in_PBEsol": {"about": "Of the main states. Atoms are given in Å from the guest, with z along the line, and at the core y normal to {111}. The crystal's nearest neighbours are 2.77 Å apart. A Löwdin charge depends on its basis, and suits only a comparison of the two places.", "clean_core": {"atoms_unlike_the_crystal's_by_common_neighbour_analysis_in_4.80_ang_of_line": {"hcp": 6, "other": 8}}, "at_the_core": {"ang_from_the_core's_middle": 1.4, "side": "away from the extra half-plane (stretched)", "clean_site's_Voronoi_volume_percent_over_the_crystal's": 8.3, "nearest_atoms": "12 Pt at 2.61–3.00 Å", "ang_off_its_site": 0.04, "host_atoms_that_moved_over_0.3_bonds": 0, "Lowdin_charge_e": 0.41, "moment_added_to_the_cell_muB": 0.0, "atoms": ["Ti 0.00 0.00 0.00", "Pt 0.03 -2.20 -1.41", "Pt 1.43 2.13 0.65", "Pt -1.44 2.14 0.64", "Pt 0.00 2.12 -1.72", "Pt -1.27 -2.22 1.01", "Pt 1.34 -2.22 1.00", "Pt -1.50 0.05 2.37", "Pt 1.46 0.04 2.41", "Pt 1.50 0.00 -2.40", "Pt -1.52 0.01 -2.42", "Pt 2.96 0.02 -0.06", "Pt -3.00 0.05 -0.10", "Pt -2.59 -2.29 -1.33", "Pt 2.65 -2.31 -1.35", "Pt -0.01 2.19 3.10", "Pt 0.03 -2.28 3.40", "Pt 3.00 2.16 -1.79", "Pt -2.99 2.20 -1.81"]}, "in_the_perfect_crystal": {"nearest_atoms": "12 Pt at 2.73 Å", "ang_off_its_site": 0.0, "host_atoms_that_moved_over_0.3_bonds": 0, "Lowdin_charge_e": 0.35, "moment_added_to_the_cell_muB": 0.0, "atoms": ["Ti 0.00 0.00 0.00", "Pt 0.00 2.23 -1.57", "Pt 0.00 -2.23 1.57", "Pt -2.73 0.00 0.00", "Pt 2.73 0.00 0.00", "Pt 1.36 -2.23 -0.79", "Pt -1.36 2.23 0.79", "Pt -1.36 -2.23 -0.79", "Pt 1.36 2.23 0.79", "Pt 1.36 0.00 -2.37", "Pt -1.36 0.00 2.37", "Pt -1.37 0.00 -2.37", "Pt 1.37 0.00 2.37", "Pt 2.78 2.26 -1.60", "Pt -2.78 -2.26 1.60", "Pt -2.78 2.26 -1.60", "Pt 2.78 -2.26 1.60", "Pt 0.00 -2.26 -3.21", "Pt 0.00 2.26 3.22"]}}, "notes_on_the_results": {"doubts": ["The defect is hardly bound or is repelled, so the value is only that of the best place tried, 1 Å from the core's middle, and would tend to zero farther out."]}, "run_times": ["PBEsol relaxation of the host alone in the dipole's cell, with a search for lower electronic states, in our DFT code (744 atoms): 290 s on one H100.", "a search of a defect's sites and shapes, with the learned potential PET-MAD, 2 runs (288 to 744 atoms): 84 to 227 s each on 16 vCPUs (Intel Xeon).", "PBEsol relaxation of the defect in the dipole's cell, with a search for lower electronic states, in our DFT code, 6 runs (744 atoms): 237 to 261 s each on one H100.", "PBEsol single point of the host alone in the dipole's cell, on a finer mesh, in our DFT code (744 atoms): 273 s on one H100.", "PBEsol single point of the defect in the dipole's cell, on a finer mesh, in our DFT code, 3 runs (744 atoms): 186 to 311 s each on one H100.", "r²SCAN single point of the defect in the dipole's cell, with a search for lower electronic states, in our DFT code (744 atoms): 412 s on one H100.", "r²SCAN single point of the host alone in the dipole's cell, with a search for lower electronic states, in our DFT code (744 atoms): 395 s on one H100.", "RPBE single point of the defect in the dipole's cell, with a search for lower electronic states, in our DFT code (744 atoms): 224 s on one H100.", "RPBE single point of the host alone in the dipole's cell, with a search for lower electronic states, in our DFT code (744 atoms): 213 s on one H100.", "PBEsol relaxation of the host alone in the perfect supercell, with a search for lower electronic states, in our DFT code (288 atoms): 32 s on one H100.", "PBEsol relaxation of the defect in the perfect supercell, with a search for lower electronic states, in our DFT code (288 atoms): 35 s on one H100.", "PBEsol single point of the host alone in the perfect supercell, on a finer mesh, in our DFT code (288 atoms): 36 s on one H100.", "PBEsol single point of the defect in the perfect supercell, on a finer mesh, in our DFT code (288 atoms): 43 s on one H100.", "r²SCAN single point of the defect in the perfect supercell, with a search for lower electronic states, in our DFT code (288 atoms): 60 s on one H100.", "r²SCAN single point of the host alone in the perfect supercell, with a search for lower electronic states, in our DFT code (288 atoms): 52 s on one H100.", "RPBE single point of the defect in the perfect supercell, with a search for lower electronic states, in our DFT code (288 atoms): 33 s on one H100.", "RPBE single point of the host alone in the perfect supercell, with a search for lower electronic states, in our DFT code (288 atoms): 32 s on one H100."]}